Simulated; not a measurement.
{"property": "nucleation of a metal on a surface: a small cluster", "metal": "Zn", "atoms": 3, "substrate": "bare C54-TiSi₂(001)", "series": ["Zn clusters on bare C54-TiSi₂(001), by the number of atoms", "Clusters of 3 atoms on bare C54-TiSi₂(001), by the metal", "Clusters of 3 Zn atoms, by the substrate"], "slab": "The slab was cut from the bulk crystal, with 4 atomic layers. The lowest 2 are held at the bulk's places. Its cell has 96 atoms. This four-layer slab takes a slight (2×1) distortion, which is calculated and not a measured one. This clean face is only metastable. ", "method": "Plane-wave PAW DFT, with a dipole correction, a 3×3 k-mesh and 0.15 eV of Gaussian smearing, from which the energies are extrapolated to none. r²SCAN+rVV10 (cutoff 450 eV) chose the structures. RPBE (420 eV) and PBEsol (420 eV) relaxed those again wherever they give a value, with no wider search. All are on r²SCAN+rVV10's lattice. In the DFT code each final energy had a search for lower electronic states with collinear spins, which doesn't try every magnetic order. There is no spin–orbit, zero-point or thermal term, and no vibrations were calculated. The free atom is in each method's lowest state, which needn't be the real atom's.", "search": "The learned potentials PET-MAD-S v1.6.0 and PET-OMat-S v1.0.0 (with D3) and a third one relaxed 530 random, grown and altered starts, and any that split or came within 4.3 Å of its periodic image was dropped. r²SCAN+rVV10 at 450 eV on a 2×2 k-mesh shifted off Γ began to relax 9 of their low structures, and went on with 2, of which 1 had the full settings. A potential also chose some of the relaxations' steps, but every structure here ends on DFT's own forces (at most 0.06 eV/Å, or 0.08 in the other relaxed methods). In RPBE the lone adatom is a lower one, at another site or spin than the one that is printed, from a separate search for its diffusion in the same cell. The clusters had no such search, so that is left out of the agreement on the binding's sign.", "definitions": "On the learned potentials most of this metal's clusters break bonds of this surface, so flat and heaped ones aren't compared. The energies are of the lowest structure that was met by relaxing clusters onto the surface, and include any reaction, so the binding against free atoms is only a lower bound. A positive binding is a gain.", "known_errors": "This method missed our own marks against measurements. In r²SCAN+rVV10, dimers' binding on metals had a median error of 47% (0.09 eV; always guessing the measured median gives 34%), too strong in 6 of 14, with the right sign in 10 of 11 changes over 0.1 eV. Lone atoms' binding, nearly all on metals, had a median error of 26% (0.53 eV; always guessing the measured median gives 15%), too strong in 21 of 26, with the right sign in 48 of 62 changes over 0.1 eV. Whether the flat cluster of six is the lower gave the observed wetting in 50 of 59 pairs, and wrongly said 'wets' in 9 and 'does not wet' in 0, while guessing that metals alone are wetted gets 50. No nitride, silica or passivated face was among these. A search of twice the effort from another seed, on 5 random pairs of this sort, ended over 0.1 eV lower for 3 of 10 structures and as much higher for 1 (by at most 0.6 eV, or 4% of that one's binding against free atoms).", "doubts": ["Some of these results are doubtful; see the notes after them."], "energies_eV": {"binding per atom, against lone adatoms": {"r²SCAN+rVV10": -0.16, "RPBE": -0.42, "PBEsol": -0.15}, "energy per atom over the bulk metal": {"r²SCAN+rVV10": 0.01, "RPBE": 0.16, "PBEsol": 0.2}, "binding per atom, against free atoms": {"r²SCAN+rVV10": 1.67, "RPBE": 0.58, "PBEsol": 1.38}}, "agreement_on_the_sign": {"binding per atom, against lone adatoms": "all 2 methods agree"}, "structures_in_r²SCAN+rVV10": {"surface_cell_ang": [[12.55, 0.0], [-1.76, 12.49]], "lowest": {"shape": "planar", "distances_between_neighbours_ang": [2.5, 2.5], "each_atom's_nearest_in_the_slab_ang": ["Si 2.41, Si 2.51, Si 2.52", "Si 2.38, Si 2.44, Ti 2.73", "Si 2.48, Si 2.50, Ti 2.68, Ti 2.68"], "heights_over_the_clean_slab's_highest_atom_but_H_ang": [0.01, 0.78, 1.13], "slab_bonds_parted": {"Si–Si": 8, "Si–Ti": 5, "Ti–Ti": 1}, "largest_move_of_a_slab_atom_but_H_ang": 1.97, "bader_charge_e": -0.27, "atoms'_Hirshfeld_moments_muB": [0.0, 0.0, 0.0], "moment_of_the_cell_muB": 0.0, "work_function_eV": 4.37, "binding_within_the_cluster_lifted_off_and_frozen_eV": 0.17, "binding_of_that_frozen_cluster_to_the_slab_eV": 4.85, "distance_to_its_periodic_image_ang": 9.1, "atoms_from_its_middle_ang": ["Zn -0.22 0.88 -0.63", "Zn -1.67 -1.01 0.14", "Zn 1.89 0.13 0.49"], "nearest_slab_atoms_ang": ["Si -3.81 -0.31 -0.62", "Si -2.11 2.27 -0.07", "Si -1.51 -3.19 -0.94", "Si 3.25 -1.52 -0.77", "Si 1.93 2.11 -1.04", "Si -1.33 0.27 -2.81", "Ti 4.18 0.87 -0.68", "Ti 0.74 -1.96 -0.73", "Si 0.44 2.51 -2.89", "Ti -0.01 3.78 -0.71", "Ti 1.46 -0.14 -2.79", "Ti -3.10 -1.73 -2.83"]}}, "lone_adatom": {"binding_against_the_free_atom_eV": {"r²SCAN+rVV10": 1.83, "RPBE": 1.0, "PBEsol": 1.53}, "in_r²SCAN+rVV10": {"each_atom's_nearest_in_the_slab_ang": ["Si 2.41, Si 2.49, Si 2.58, Ti 2.75"], "heights_over_the_clean_slab's_highest_atom_but_H_ang": [0.27], "slab_bonds_parted": {"Si–Si": 5, "Si–Ti": 3}, "largest_move_of_a_slab_atom_but_H_ang": 2.06, "bader_charge_e": -0.04, "atoms'_Hirshfeld_moments_muB": [0.0], "moment_of_the_cell_muB": 1.6, "work_function_eV": 4.05}}, "free_atom's_unpaired_electrons": {"r²SCAN+rVV10": 0.0, "RPBE": 0.0, "PBEsol": 0.0}, "bulk_metal_cohesive_energy_eV": {"r²SCAN+rVV10": 1.69, "RPBE": 0.74, "PBEsol": 1.58}, "clean_slab_in_r²SCAN+rVV10": {"work_function_eV": 3.84}, "other_runs": "Those of the lone adatom, the clean slab and the other references are in this pair's record of two atoms, and each smaller cluster's in its own.", "notes_on_the_results": {"doubts": ["Under the lone adatom, a slab atom over 4.5 Å away moved by 0.5 Å, so its energy may include a change of the surface itself.", "On the learned potentials, bonds of the slab parted under 75% of the clusters of four that were let down on it. Such structures are many, so a lower one may well have been missed, for the lone adatom too."]}, "run_times": ["relaxations with a learned potential, and not DFT, 2 runs (99 atoms): 8 to 18 s each on one shared H100.", "search for a cluster's structures on the learned potential PET-MAD-S v1.6.0 (99 atoms): 2,208 s on 8 vCPUs (AMD EPYC).", "search for a cluster's structures on the learned potential PET-OMat-S v1.0.0 (99 atoms): 379 s on 8 vCPUs (Intel Xeon).", "r²SCAN+rVV10 points of a first look at a cluster, in the DFT code, 5 runs (99 atoms): 10 to 14 s each on one H100.", "r²SCAN+rVV10 points of a first look at a cluster (first steps chosen on PET-MAD-S v1.6.0, corrected to them), in the DFT code (99 atoms): 19 s on one H100.", "r²SCAN+rVV10 points of a first look at a cluster (first steps chosen on PET-OMat-S v1.0.0, corrected to them), in the DFT code, 3 runs (99 atoms): 17 to 20 s each on one H100.", "r²SCAN+rVV10 points that relax a cluster (first steps chosen on PET-OMat-S v1.0.0, corrected to them), in the DFT code (99 atoms): 21 s on one H100.", "r²SCAN+rVV10 points that relax a cluster, with the search for lower states (first steps chosen on PET-MAD-S v1.6.0, corrected to them), in the DFT code (99 atoms): 48 s on one H100.", "RPBE points that relax a cluster, with the search for lower states (first steps chosen on PET-MAD-S v1.6.0, corrected to them), in the DFT code (99 atoms): 32 s on one H100.", "PBEsol points that relax a cluster, with the search for lower states (first steps chosen on PET-MAD-S v1.6.0, corrected to them), in the DFT code (99 atoms): 34 s on one H100.", "r²SCAN+rVV10 single points of a cluster lifted off its slab, with the search for lower states, in the DFT code (3 atoms): 9 s on one H100."]}